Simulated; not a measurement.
{"formula": "Cs2PoO3", "space_group": "P-3", "property": "effective masses", "method": {"name": "r²SCAN+rVV10 without spin–orbit coupling or phonons, as the bare bands' conductivity masses, averaged over each edge's carriers at 300 K", "program": "The DFT code and BoltzTraP2 26.3.1"}, "notes": ["A carrier's mass is the harmonic mean over directions.", "The distance to the next band is the least at one k-point, among the states within 0.1 eV of the edge.", "Spin–orbit coupling on its heavy atoms can change the masses markedly.", "Coordinates of k are in the reciprocal axes of the conventional cell.", "The remaining notes are on the crystal's structure and ground state.", "Nearly all the compounds of Po from which the hull is built are copies of like elements' compounds, so a missing competing phase is likelier than usual."], "caution": "Some of these results are doubtful; see the notes after them.", "values": {"electron_mass_mₑ": 1.2, "electron_masses_by_direction_mₑ": {"in the ab plane": 1.0, "along c": 1.7}, "electron_density_of_states_mass_mₑ": 1.8, "effective_density_of_conduction_states_at_300_K_per_cm3": 6.1e+19, "conduction_bottom_at": "near k = (0.33, 0.33, 0.31)", "distance_to_the_next_conduction_band_eV": 0.57, "hole_mass_mₑ": 3.5, "hole_masses_by_direction_mₑ": {"in the ab plane": 4.8, "along c": 2.3}, "hole_density_of_states_mass_mₑ": 3.6, "effective_density_of_valence_states_at_300_K_per_cm3": 1.7e+20, "valence_top_at": "A", "distance_to_the_next_valence_band_eV": 0.05}, "structure": {"cell": {"a": 6.814, "c": 7.714}, "sites": [["Cs", "1a", 0, 0, 0], ["Cs", "1b", 0, 0, 0.5], ["Cs", "2d", "1/3", "2/3", 0.1148], ["Po", "2d", "1/3", "2/3", 0.6329], ["O", "6g", 0.1087, 0.3897, 0.7541]], "relaxed_in": "r²SCAN+rVV10", "starting_structure": "a guess, made by putting other elements into another crystal's structure, with its cell estimated from like compounds, by learned potentials and a fit to DFT's volumes"}, "ground_state": {"method": "r²SCAN+rVV10", "program": "dft", "energy_above_hull_meV_per_atom": 0, "magnetic_order": "none"}, "notes_on_the_results": {"notes": ["The remaining notes are on the crystal's structure and ground state.", "Spin–orbit coupling narrows the gap in r²SCAN+rVV10 little, if at all. In our tests on such compounds of Pb, Bi or Po, that gap was typically 20 to 30% narrower than HSE06's, which may itself be too wide."], "on_the_method": {"known_error": "We have no test on bands as narrow as its holes', whose masses depend strongly on the functional, and whose real carriers often hop as small polarons, while in our tests the electrons' masses of 12 semiconductors were 8% off HSE06's."}}, "run_times": {"this_property": ["r²SCAN+rVV10 single point with band energies, 5 runs (12 atoms, 36 k-points): from 9 s (bands at 36 k-points) to 16 s (bands at 225 k-points) on 16 vCPUs, summing to 65 s.", "r²SCAN+rVV10 single point with band energies (12 atoms, 36 k-points, bands at 1 k-point): 29 s on 4 vCPUs (Intel Xeon).", "BoltzTraP2, band interpolation and Boltzmann transport (12 atoms, 8 bands, 477 irreducible k-points): 5 s on 4 vCPUs (AMD EPYC).", "Together these used 20 vCPU-minutes."]}}